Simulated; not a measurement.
{"formula": "Y3Au4Sn4", "space_group": "Immm", "property": "Bader charges", "method": {"name": "r²SCAN, with Bader's analysis of the density", "program": "our DFT code", "known_error": "In our tests on over 100 crystals, our DFT code's and VASP's mean charges of an element differed by 0.01 e in the median, and by about 0.3 e at most, in perchlorates, where our DFT code's match a calculation with all the electrons."}, "notes": ["Sites are numbered by element in the order of the structure's list, and are given only where an element's atoms differ by 0.05 e or more.", "A Bader charge is not an oxidation state: in a salt it's usually smaller, and in an alloy it also counts how the atoms share the space.", "Our own script averages the atoms' charges, and gives any maximum of the density on a bond between two like atoms of a non-metal or metalloid to those atoms.", "Electrons between the atoms, as in an electride, count as an atom's unless the density has a maximum there.", "The values leave out spin–orbit coupling."], "values": {"mean_charges_e": {"Y": 1.7, "Au": -0.99, "Sn": -0.29}, "charges_of_unlike_sites_e": {"Y1": 1.63, "Y2": 1.74, "Sn1": -0.77, "Sn2": 0.2}, "mean_basin_volumes_Å3": {"Y": 17.1, "Au": 25.0, "Sn": 25.6}}, "structure": {"cell": {"a": 4.552, "b": 7.219, "c": 15.438}, "sites": [["Y", "2a", 0, 0, 0], ["Y", "4j", 0.5, 0, 0.3697], ["Au", "8l", 0, 0.2967, 0.3312], ["Sn", "4h", 0, 0.197, 0.5], ["Sn", "4i", 0, 0, 0.214]], "relaxed_in": "r²SCAN", "starting_structure": "a guess, made by putting other elements into another crystal's structure, and relaxing or resizing it with learned potentials"}, "ground_state": {"method": "r²SCAN", "program": "our DFT code", "energy_above_hull_meV_per_atom": 107, "magnetic_order": "none"}, "run_times": {"this_property": ["Our DFT code, r²SCAN single point with Bader charges (11 atoms, 432 k-points): 16 s on 16 vCPUs (Intel Xeon)."]}}